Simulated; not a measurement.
{"formula": "Sc2PtGe2", "space_group": "C2/m", "property": "Bader charges", "method": {"name": "r²SCAN, with Bader's analysis of the density", "program": "our DFT code", "known_error": "In our tests on over 100 crystals, our DFT code's and VASP's mean charges of an element differed by 0.01 e in the median, and by about 0.3 e at most, in perchlorates, where our DFT code's match a calculation with all the electrons."}, "notes": ["Sites are numbered by element in the order of the structure's list, and are given only where an element's atoms differ by 0.05 e or more.", "A Bader charge is not an oxidation state: in a salt it's usually smaller, and in an alloy it also counts how the atoms share the space.", "Our own script averages the atoms' charges, and gives any maximum of the density on a bond between two like atoms of a non-metal or metalloid to those atoms.", "Electrons between the atoms, as in an electride, count as an atom's unless the density has a maximum there.", "The values leave out spin–orbit coupling."], "caution": "The crystal's structure or ground state is in some doubt; see the notes after the results.", "structure": {"cell": {"a": 9.974, "b": 4.168, "c": 9.803, "beta": 116.34}, "sites": [["Sc", "4i", 0.0056, 0, 0.3249], ["Sc", "4i", 0.1828, 0, 0.1108], ["Pt", "4i", 0.278, 0, 0.6674], ["Ge", "4i", 0.3597, 0, 0.4435], ["Ge", "4i", 0.4653, 0, 0.1112]], "relaxed_in": "r²SCAN", "starting_structure": "a guess, made by putting other elements into a structure that a learned potential had relaxed, and scaling its cell"}, "values": {"mean_charges_e": {"Sc": 1.57, "Pt": -1.61, "Ge": -0.77}, "charges_of_unlike_sites_e": {"Ge1": -0.27, "Ge2": -1.26}, "mean_basin_volumes_Å3": {"Sc": 11.6, "Pt": 24.6, "Ge": 21.7}}, "ground_state": {"method": "r²SCAN", "program": "our DFT code", "energy_above_hull_meV_per_atom": 31, "magnetic_order": "ferromagnetic", "kind_of_order_is_decided_in_this_method": false}, "notes_on_the_results": {"notes": ["The remaining notes are on the crystal's structure and ground state.", "The magnetic order is undecided, since the lowest states are too close to rank with confidence. DFT often gives a metal weak moments that the real one lacks, so this one's may not be real."]}, "run_times": {"this_property": ["Our DFT code, r²SCAN single point with Bader charges (10 atoms, 540 k-points, spin-polarised): 77 s on 16 vCPUs (Intel Xeon)."]}}